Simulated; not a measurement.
{"material": "Pnnm FeSe₂(101) on Cmcm BaZnOS(010)", "family": "junctions of semiconductors and insulators", "design": {"substrate": "BaZnOS", "film": "FeSe2", "fit": 1}, "method": "One abrupt interface between two stoichiometric slabs in vacuum, at 0 K, with the film strained to the substrate. Indices are on the axes of each space group's standard setting. Each crystal was relaxed beforehand in r²SCAN+rVV10 in VASP. The learned potential PET-MAD ranked its faces and endings, and with D3 chose the arrangement, and but for magnetic metals and some other magnets set the film's thinning and inner displacements and each slab's far face, which DFT holds as they are. r²SCAN+rVV10 in our DFT code (PAW, 480 eV, dipole correction) relaxed up to 6 Å on each side of the interface, and the same atoms of each slab alone, for up to three pairs of endings. The values are those of the pair with the highest work of separation less the cost of its two cuts, which is the potential's less what the bare slabs gain in DFT. Band edges are those of the unstrained bulk crystals in HSE06, plus any spin–orbit shift, lined up by the atoms' potentials in each slab's middle, and followed to the interface along any field there. The spin–orbit shifts of BaZnOS and FeSe₂ are from r²SCAN in VASP.", "check_against_measurements": {"summary": "The valence offsets were compared with published measurements on 103 pairs, whatever face was measured, and the conduction offsets on 40, many of them derived from measured gaps. They were 0.91 and 0.93 eV off (root mean square). Half of the valence offsets were within 0.38 eV, but 19 missed by over 1 eV, and the worst by 3.9 eV. Sorted afterwards, those with a face that is said to be made neutral by a partly filled plane, or with a warning of a field, did no better than predicting no change, and those with a gap of over 6 eV were about 1.2 eV off. The work and the dipole are unchecked. About a fifth of the library was added after this comparison: most of its magnets, ordered alloys and semimetals, every crystal of over 24 atoms, and those with Pr, Nd or a noble gas.", "properties": {"valence offset": {"bar": "missed, with a mean error in a change of 0.92 eV, against a bar of 0.35 and 1.76 for predicting no change", "least_change_taken_as_resolved": "0.95 eV"}, "conduction offset": {"bar": "missed, with a mean error in a change of 0.70 eV, against a bar of 0.35 and 1.42 for predicting no change", "least_change_taken_as_resolved": "0.95 eV"}}}, "known_limit": "Our DFT code often warns that a k-mesh, which is shifted off Γ, lacks the crystal's symmetry. For 107 bulk crystals with that warning, the HSE06 gaps were within 0.1 eV of VASP's. Its effect on the slabs is untested.", "warnings": ["Nothing tests how far the two crystals would react in time, or whether this interface could be grown. Other faces, endings or oxygen contents can give very different values."], "caution": "Some of these results are doubtful; see the notes after them.", "substrate": {"formula": "BaZnOS", "space_group": "Cmcm", "lattice_lengths_A": [3.932, 12.838, 6.094], "face": "(010)", "cells_in_the_ending": 1, "outer_planes_before_relaxing": "S, BaZn at 1.2 Å, O₂ at 2.5 Å", "on_the_relaxed_bare_face": "each element's outermost atom lies at a depth of 0.0 Å for S, 1.2 Å for Zn, 1.2 Å for Ba and 2.5 Å for O", "hse06_gap_eV": 3.38, "r2scan_rvv10_gap_without_spin_orbit_coupling_eV": 2.62, "spin_orbit_coupling_included": true, "bare_ionisation_energy_eV": 6.26, "bare_electron_affinity_eV": 2.89}, "film": {"formula": "FeSe2", "space_group": "Pnnm", "lattice_lengths_A": [4.77, 5.745, 3.572], "face": "(101)", "cells_in_the_ending": 1, "outer_planes_before_relaxing": "Se₂, Fe₂ at 0.6 Å, Se₂ at 1.2 Å, Se₂ at 2.9 Å", "on_the_relaxed_bare_face": "each element's outermost atom lies at a depth of 0.0 Å for Se and 0.7 Å for Fe", "note": "The lattice lengths are the unstrained crystal's, and the bare levels the strained film's.", "hse06_gap_eV": 1.55, "r2scan_rvv10_gap_without_spin_orbit_coupling_eV": 0.79, "spin_orbit_coupling_included": true, "bare_ionisation_energy_eV": 5.51, "bare_electron_affinity_eV": 3.95}, "fit": "2 cells of FeSe₂(101) on 3 of BaZnOS(010), with [10-1] along [001], in 71.9 Å² and 168 atoms; the film is strained by +2.7% and +2.3% in the plane and −0.9% along its normal", "values": {"valence_offset_eV": 1.08, "conduction_offset_eV": -0.75, "work_of_separation_J_per_m2": 0.4, "shortest_distance_across_A": 2.61, "interface_dipole_eV": 0.32, "alignment": "straddling (type I), with the lower conduction edge in FeSe₂ and the higher valence edge in FeSe₂"}, "standard_errors": {}, "definitions": {"valence_offset_eV": "The film's valence edge less the substrate's.", "conduction_offset_eV": "The film's conduction edge less the substrate's.", "work_of_separation_J_per_m2": "The energy to part the interface into two relaxed slabs, with the film still strained.", "shortest_distance_across_A": "The shortest distance between an atom of the substrate and one of the film.", "interface_dipole_eV": "How far joining raises the film's levels against the substrate's, from where a common vacuum level puts them."}, "search": ["the learned potential PET-MAD, with D3's dispersion, relaxed 32 placings, and has a work of separation of 0.43 J/m² for this one", "BaZnOS ends, before relaxing and in one cell of its face, in S, BaZn at 1.2 Å, O₂ at 2.5 Å", "FeSe₂ ends, before relaxing and in one cell of its face, in Se₂, Fe₂ at 0.6 Å, Se₂ at 1.2 Å, Se₂ at 2.9 Å"], "other_endings": [], "bonding": "shortest distance across 2.61 Å (Fe–S, the film's atom first); contacts within 1.17 times their covalent radii and 0.7 Å of both atoms' shortest: Fe–S 1.4 per nm² at 2.61 Å, Se–Ba 5.6 per nm² at 3.40–3.86 Å, Fe–Ba 1.4 per nm² at 3.99 Å", "structure": {"cell_A": [[0.0, 6.094, 0.0], [-11.796, 0.0, 0.0], [0.0, 0.0, 56.0]], "symbols": "S Ba Zn O O Zn Ba S S Ba Zn O O Zn Ba S S Ba Zn O O Zn Ba S S Ba Zn O O Zn Ba S S Ba Zn O O Zn Ba S S Ba Zn O O Zn Ba S S Ba Zn O O Zn Ba S S Ba Zn O O Zn Ba S S Ba Zn O O Zn Ba S Se Se Fe Fe Se Se Se Se Fe Fe Se Se Se Se Fe Fe Se Se Se Se Fe Fe Se Se Se Se Fe Fe Se Se Se Se Fe Fe Se Se Se Se Fe Fe Se Se Se Se Fe Fe Se Se Se Se Fe Fe Se Se Se Se Fe Fe Se Se Se Se Fe Fe Se Se Se Se Fe Fe Se Se Se Se Fe Fe Se Se Se Se Fe Fe Se Se Se Se Fe Fe Se Se Se Se Fe Fe Se Se", "substrate_atoms": 72, "positions_from_the_learned_potential_A": [[-5.9, 1.52, 7.61], [-5.9, 4.57, 8.77], [-7.87, 1.52, 8.77], [-7.87, 3.07, 10.07], [-7.87, 6.06, 10.06], [-3.93, 4.57, 11.36], [-5.89, 1.53, 11.41], [-5.9, 4.57, 12.55], [-7.86, 1.52, 14.0], [-7.86, 4.57, 15.12], [-5.9, 1.52, 15.22], [-5.9, 3.05, 16.49], [-5.9, 0.0, 16.49], [-5.9, 4.57, 17.75], [-3.93, 1.52, 17.86], [-7.86, 4.57, 18.97], [-5.93, 1.51, 20.41], [-5.92, 4.52, 21.52], [-7.93, 1.49, 21.62], [-8.06, 2.97, 22.88], [-7.88, 6.08, 22.89], [-3.92, 4.55, 24.01], [-5.94, 1.29, 24.23], [-5.87, 4.24, 25.03], [-1.97, 1.52, 7.61], [-1.96, 4.57, 8.77], [-3.93, 1.52, 8.77], [-3.94, 3.07, 10.07], [-3.93, 6.06, 10.06], [-0.0, 4.57, 11.36], [-1.96, 1.53, 11.41], [-1.97, 4.57, 12.55], [-3.93, 1.52, 14.0], [-3.93, 4.57, 15.12], [-1.97, 1.52, 15.22], [-1.97, 3.05, 16.49], [-1.97, 0.0, 16.49], [-1.97, 4.57, 17.75], [-0.0, 1.52, 17.86], [-3.93, 4.57, 18.97], [-1.9, 1.54, 20.42], [-1.92, 4.62, 21.53], [-3.92, 1.52, 21.54], [-3.78, 3.05, 22.76], [-3.99, 0.04, 22.83], [-11.77, 4.68, 24.31], [-1.99, 1.67, 24.24], [-2.1, 4.79, 25.28], [-9.83, 1.52, 7.61], [-9.83, 4.57, 8.77], [-0.0, 1.52, 8.77], [-0.0, 3.07, 10.07], [-0.0, 6.06, 10.06], [-7.86, 4.57, 11.36], [-9.83, 1.53, 11.41], [-9.83, 4.57, 12.55], [-11.8, 1.52, 14.0], [-11.8, 4.57, 15.12], [-9.83, 1.52, 15.22], [-9.83, 3.05, 16.49], [-9.83, 0.0, 16.49], [-9.83, 4.57, 17.75], [-7.86, 1.52, 17.86], [-11.8, 4.57, 18.97], [-9.87, 1.53, 20.38], [-9.86, 4.59, 21.55], [-11.75, 1.58, 21.72], [-11.76, 3.1, 23.03], [-11.73, 0.1, 23.02], [-7.92, 4.51, 24.12], [-9.8, 1.6, 24.43], [-9.72, 4.68, 25.48], [-10.66, 0.82, 48.39], [-9.29, 3.87, 48.39], [-8.59, 1.71, 47.7], [-11.35, 4.76, 47.71], [-0.43, 2.5, 47.36], [-1.82, 5.55, 47.36], [-10.67, 4.83, 45.58], [-9.27, 1.79, 45.58], [-8.49, 5.69, 45.05], [-11.44, 2.64, 45.05], [-0.43, 0.43, 44.45], [-1.82, 3.48, 44.45], [-10.68, 2.66, 42.81], [-9.26, 5.71, 42.8], [-8.5, 3.5, 42.21], [-11.44, 0.45, 42.21], [-0.41, 4.34, 41.62], [-1.83, 1.29, 41.62], [-10.68, 0.47, 39.97], [-9.26, 3.52, 39.97], [-8.5, 1.31, 39.38], [-11.44, 4.36, 39.38], [-0.41, 2.15, 38.79], [-1.83, 5.2, 38.79], [-10.68, 4.38, 37.14], [-9.26, 1.33, 37.13], [-8.5, 5.22, 36.54], [-11.44, 2.17, 36.54], [-0.41, 6.05, 35.95], [-1.83, 3.01, 35.95], [-10.68, 2.19, 34.3], [-9.26, 5.24, 34.3], [-8.5, 3.03, 33.71], [-11.44, 6.07, 33.71], [-0.41, 3.86, 33.12], [-1.83, 0.82, 33.12], [-10.66, 6.09, 31.48], [-9.26, 3.05, 31.47], [-8.49, 0.85, 30.87], [-11.43, 3.87, 30.89], [-0.42, 1.68, 30.38], [-1.84, 4.73, 30.3], [-10.65, 3.96, 28.64], [-9.27, 0.93, 28.59], [-8.47, 4.79, 28.08], [-11.51, 1.71, 28.26], [-0.34, 5.69, 27.62], [-1.77, 2.53, 27.52], [-4.76, 0.82, 48.39], [-3.39, 3.87, 48.39], [-2.7, 1.71, 47.7], [-5.45, 4.76, 47.71], [-6.33, 2.5, 47.36], [-7.71, 5.55, 47.36], [-4.77, 4.83, 45.58], [-3.38, 1.79, 45.58], [-2.6, 5.69, 45.05], [-5.55, 2.64, 45.05], [-6.32, 0.43, 44.45], [-7.72, 3.48, 44.45], [-4.78, 2.66, 42.81], [-3.36, 5.71, 42.8], [-2.6, 3.5, 42.21], [-5.54, 0.45, 42.21], [-6.31, 4.34, 41.62], [-7.73, 1.29, 41.62], [-4.78, 0.47, 39.97], [-3.36, 3.52, 39.97], [-2.6, 1.31, 39.38], [-5.54, 4.36, 39.38], [-6.31, 2.15, 38.79], [-7.73, 5.2, 38.79], [-4.78, 4.38, 37.14], [-3.36, 1.33, 37.13], [-2.6, 5.22, 36.54], [-5.54, 2.17, 36.54], [-6.31, 6.05, 35.95], [-7.73, 3.01, 35.95], [-4.78, 2.19, 34.3], [-3.36, 5.24, 34.3], [-2.6, 3.03, 33.71], [-5.54, 6.07, 33.71], [-6.31, 3.86, 33.12], [-7.73, 0.82, 33.12], [-4.77, 6.09, 31.47], [-3.37, 3.05, 31.46], [-2.6, 0.83, 30.88], [-5.54, 3.88, 30.85], [-6.33, 1.7, 30.35], [-7.73, 4.74, 30.27], [-4.75, 3.98, 28.54], [-3.36, 0.91, 28.59], [-2.47, 4.77, 28.09], [-5.65, 1.74, 28.22], [-6.36, 5.75, 27.61], [-7.7, 2.56, 27.43]], "relaxed_positions_A": [[-5.9, 1.52, 7.61], [-5.9, 4.57, 8.77], [-7.87, 1.52, 8.77], [-7.87, 3.07, 10.07], [-7.87, 6.06, 10.06], [-3.93, 4.57, 11.36], [-5.89, 1.53, 11.41], [-5.9, 4.57, 12.55], [-7.86, 1.52, 14.0], [-7.86, 4.57, 15.12], [-5.9, 1.52, 15.22], [-5.9, 3.05, 16.49], [-5.9, 0.0, 16.49], [-5.9, 4.57, 17.75], [-3.93, 1.52, 17.86], [-7.86, 4.57, 18.97], [-5.93, 1.49, 20.43], [-5.92, 4.5, 21.53], [-7.94, 1.48, 21.62], [-8.1, 2.98, 22.85], [-7.9, 6.08, 22.91], [-3.91, 4.56, 24.04], [-5.97, 1.2, 24.26], [-5.88, 4.15, 24.99], [-1.97, 1.52, 7.61], [-1.96, 4.57, 8.77], [-3.93, 1.52, 8.77], [-3.94, 3.07, 10.07], [-3.93, 6.06, 10.06], [-0.0, 4.57, 11.36], [-1.96, 1.53, 11.41], [-1.97, 4.57, 12.55], [-3.93, 1.52, 14.0], [-3.93, 4.57, 15.12], [-1.97, 1.52, 15.22], [-1.97, 3.05, 16.49], [-1.97, 0.0, 16.49], [-1.97, 4.57, 17.75], [0.0, 1.52, 17.86], [-3.93, 4.57, 18.97], [-1.91, 1.54, 20.43], [-1.92, 4.62, 21.52], [-3.92, 1.54, 21.58], [-3.73, 3.1, 22.74], [-3.98, 0.07, 22.88], [-11.82, 4.69, 24.36], [-2.02, 1.67, 24.25], [-2.16, 4.83, 25.41], [-9.83, 1.52, 7.61], [-9.83, 4.57, 8.77], [-0.0, 1.52, 8.77], [-0.0, 3.07, 10.07], [-0.0, 6.06, 10.06], [-7.86, 4.57, 11.36], [-9.83, 1.53, 11.41], [-9.83, 4.57, 12.55], [-11.8, 1.52, 14.0], [-11.8, 4.57, 15.12], [-9.83, 1.52, 15.22], [-9.83, 3.05, 16.49], [-9.83, 0.0, 16.49], [-9.83, 4.57, 17.75], [-7.86, 1.52, 17.86], [-11.8, 4.57, 18.97], [-9.9, 1.52, 20.41], [-9.88, 4.58, 21.57], [-11.78, 1.58, 21.75], [-11.8, 3.11, 23.06], [-11.79, 0.11, 23.06], [-7.93, 4.48, 24.11], [-9.83, 1.59, 24.4], [-9.72, 4.67, 25.48], [-10.63, 0.81, 48.37], [-9.26, 3.86, 48.37], [-8.57, 1.7, 47.68], [-11.32, 4.75, 47.68], [-0.41, 2.49, 47.33], [-1.79, 5.54, 47.33], [-10.64, 4.82, 45.55], [-9.25, 1.78, 45.55], [-8.47, 5.68, 45.02], [-11.42, 2.63, 45.02], [-0.4, 0.42, 44.42], [-1.79, 3.47, 44.42], [-10.65, 2.65, 42.78], [-9.23, 5.7, 42.78], [-8.47, 3.49, 42.19], [-11.41, 0.44, 42.19], [-0.39, 4.33, 41.59], [-1.8, 1.29, 41.59], [-10.65, 0.46, 39.94], [-9.23, 3.51, 39.94], [-8.47, 1.3, 39.35], [-11.41, 4.35, 39.35], [-0.39, 2.14, 38.76], [-1.8, 5.19, 38.76], [-10.65, 4.37, 37.11], [-9.23, 1.32, 37.11], [-8.47, 5.21, 36.52], [-11.41, 2.16, 36.52], [-0.39, 6.05, 35.93], [-1.8, 3.0, 35.93], [-10.65, 2.18, 34.28], [-9.23, 5.23, 34.27], [-8.47, 3.02, 33.68], [-11.41, 6.06, 33.68], [-0.39, 3.86, 33.09], [-1.8, 0.81, 33.09], [-10.64, 6.09, 31.46], [-9.23, 3.05, 31.44], [-8.46, 0.84, 30.86], [-11.41, 3.88, 30.87], [-0.4, 1.7, 30.35], [-1.81, 4.74, 30.25], [-10.61, 3.96, 28.61], [-9.23, 0.93, 28.57], [-8.44, 4.78, 28.06], [-11.46, 1.73, 28.25], [-0.31, 5.74, 27.62], [-1.69, 2.57, 27.51], [-4.73, 0.81, 48.37], [-3.37, 3.86, 48.37], [-2.67, 1.7, 47.68], [-5.42, 4.75, 47.68], [-6.3, 2.49, 47.33], [-7.69, 5.54, 47.33], [-4.74, 4.82, 45.55], [-3.35, 1.78, 45.55], [-2.57, 5.68, 45.02], [-5.52, 2.63, 45.02], [-6.3, 0.42, 44.42], [-7.69, 3.47, 44.42], [-4.75, 2.65, 42.78], [-3.34, 5.7, 42.78], [-2.57, 3.49, 42.19], [-5.52, 0.44, 42.19], [-6.28, 4.33, 41.59], [-7.7, 1.29, 41.59], [-4.75, 0.46, 39.94], [-3.34, 3.51, 39.94], [-2.57, 1.3, 39.35], [-5.52, 4.35, 39.35], [-6.28, 2.14, 38.76], [-7.7, 5.19, 38.76], [-4.75, 4.37, 37.11], [-3.34, 1.32, 37.11], [-2.57, 5.21, 36.52], [-5.52, 2.16, 36.52], [-6.28, 6.05, 35.93], [-7.7, 3.0, 35.93], [-4.75, 2.18, 34.28], [-3.34, 5.23, 34.27], [-2.57, 3.02, 33.68], [-5.52, 6.06, 33.68], [-6.28, 3.86, 33.09], [-7.7, 0.81, 33.09], [-4.74, 6.09, 31.44], [-3.34, 3.05, 31.43], [-2.57, 0.82, 30.86], [-5.52, 3.89, 30.83], [-6.3, 1.72, 30.31], [-7.69, 4.75, 30.24], [-4.71, 3.98, 28.48], [-3.33, 0.91, 28.56], [-2.42, 4.77, 28.01], [-5.59, 1.76, 28.2], [-6.32, 5.79, 27.55], [-7.65, 2.61, 27.42]], "largest_force_eV_per_A": 0.057}, "notes_on_the_results": {"warnings": ["The comparison with measurements had no search of the whole zone, and took every spin–orbit shift from r²SCAN, so it doesn't test how the edges of FeSe₂ are found here."]}, "run_times": ["structure search with the learned potential PET-MAD and D3 (168 atoms): 317 s on 16 vCPUs (AMD EPYC).", "r²SCAN+rVV10 potentials and edges of a bulk crystal in our DFT code, 2 runs (6 to 8 atoms): 6 to 7 s each on 16 vCPUs (AMD EPYC, Intel Xeon).", "HSE06 band edges of a bulk crystal in our DFT code, 2 runs (6 to 8 atoms): 10 to 12 s each on 16 vCPUs (AMD EPYC).", "r²SCAN+rVV10 relaxation of a slab in our DFT code, 3 runs (72 to 168 atoms): 130 to 786 s each on 16 vCPUs (AMD EPYC, Intel Xeon).", "r²SCAN+rVV10 single point of a slab in our DFT code, 3 runs (72 to 168 atoms): 76 to 269 s each on 16 vCPUs (AMD EPYC, Intel Xeon).", "HSE06 band edges of BaZnOS, at listed points and over the zone, in our DFT code (8 atoms): 20 s on 16 vCPUs (AMD EPYC).", "HSE06 band edges of FeSe₂, at listed points and over the zone, in our DFT code (6 atoms): 11 s on 16 vCPUs (AMD EPYC)."]}